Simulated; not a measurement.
{"formula": "Mg2Bi", "space_group": "I4/mmm", "property": "Bader charges", "method": {"name": "r²SCAN, with Bader's analysis of the density", "program": "our DFT code", "known_error": "In our tests on over 100 crystals, our DFT code's and VASP's mean charges of an element differed by 0.01 e in the median, and by about 0.3 e at most, in perchlorates, where our DFT code's match a calculation with all the electrons."}, "notes": ["A Bader charge is not an oxidation state: in a salt it's usually smaller, and in an alloy it also counts how the atoms share the space.", "Our own script averages the atoms' charges, and gives any maximum of the density on a bond between two like atoms of a non-metal or metalloid to those atoms.", "Electrons between the atoms, as in an electride, count as an atom's unless the density has a maximum there.", "The values leave out spin–orbit coupling."], "structure": {"cell": {"a": 4.49, "c": 14.91}, "sites": [["Mg", "4c", 0, 0.5, 0], ["Mg", "4e", 0, 0, 0.1556], ["Bi", "4e", 0, 0, 0.3558]], "relaxed_in": "r²SCAN", "starting_structure": "a guess, made by putting other elements into another crystal's structure, and relaxing or resizing it with learned potentials"}, "values": {"mean_charges_e": {"Mg": 1.27, "Bi": -2.54}, "mean_basin_volumes_Å3": {"Mg": 10.2, "Bi": 54.8}}, "ground_state": {"method": "r²SCAN", "program": "our DFT code", "energy_above_hull_meV_per_atom": 53, "magnetic_order": "none"}, "run_times": {"this_property": ["Our DFT code, r²SCAN single point with Bader charges (6 atoms, 576 k-points): 12 s on 4 vCPUs (AMD EPYC)."]}}